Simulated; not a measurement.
{"series": "Pairs of Fe on a site of Ga with a defect between the sites in β-Ga2O3, at the charge 0", "what_changes": "the partner", "about": "These values are gathered from the members' own records, and the series may have further members that aren't given here. A pair of members is compared in the methods that have both. The methods disagree on it if two put it in opposite orders, each by more than any stated margin, and it's otherwise too close to tell if one is within that margin. Signs are counted likewise. A percentage is null where the mean size is within the margin. Agreement between methods doesn't show that they're right.", "quantities": [{"quantity": "the relaxation volume, in Å³", "methods_and_checks": ["Plane-wave PAW DFT, from supercells' stresses, with each method on its own lattice. Against measurements, and as a share of their mean size, HSE06 missed the volumes of 12 dopants in Si, Ge, GaAs and diamond by 20% on average, the pressure shifts of 16 levels in Si, Ge, GaAs and InP by 19%, and the traceless dipoles of 6 defects in Si and diamond by 26%, with every clear sign right. Most of those levels' shifts are largely the band's own. No other host was checked, and so no oxide or nitride."], "members": [{"member": "an interstitial H", "HSE06": 6.3, "DD-r²SCAN": 6.4, "r²SCAN": 6.1}, {"member": "an interstitial Li", "HSE06": 9.6, "DD-r²SCAN": 9.7, "r²SCAN": 9.7}], "agreement": {"margin": 0.7, "all methods": {"on_each_member's_sign": {"agree": 2, "disagree": 0}, "on_each_pair's_order": {"agree": 1, "disagree": 0}}, "DD-r²SCAN against HSE06": {"on_each_member's_sign": {"agree": 2, "disagree": 0}, "on_each_pair's_order": {"agree": 1, "disagree": 0}, "mean_difference": 0.1, "mean_absolute_difference_as_percent_of_the_mean_size": 1.3, "mean_absolute_difference_in_changes_between_members_as_percent_of_their_mean_size": 0.0}, "r²SCAN against HSE06": {"on_each_member's_sign": {"agree": 2, "disagree": 0}, "on_each_pair's_order": {"agree": 1, "disagree": 0}, "mean_difference": -0.05, "mean_absolute_difference_as_percent_of_the_mean_size": 1.9, "mean_absolute_difference_in_changes_between_members_as_percent_of_their_mean_size": 9.1}}}]}